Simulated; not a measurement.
{"series": "Ordered monolayers: R = 1H,1H,2H,2H-perfluorodecyl; bare W(110); 2.83 molecules per nm²", "what_changes": "the head", "about": "These values are gathered from the members' own records, and the series may have further members that aren't given here. A pair of members is compared in the methods that have both. The methods disagree on it if two put it in opposite orders, each by more than any stated margin, and it's otherwise too close to tell if one is within that margin. Signs are counted likewise. A percentage is null where the mean size is within the margin. Agreement between methods doesn't show that they're right.", "quantities": [{"quantity": "the energy of the equation, per molecule, in eV", "methods_and_checks": ["Plane-wave PAW DFT in VASP 6.6.1, at 0 K with no vibrations. rev-vdW-DF2 relaxed the structures, and r²SCAN+rVV10, optB88-vdW and BEEF-vdW are single points on those. These calculations missed our marks against measured monolayers, as their changes of work function are off by 69 to 87%, mostly too negative, and their energies are unchecked. A second, harder search of 55 random layers found a packing over 0.1 eV lower for 3 of them, by up to 0.3 eV (16%). It moved their changes of work function, which depend strongly on the packing, by about 0.14 eV (12%) on average, and by up to 1.6 eV."], "members": [{"member": "R–COOH → RCOO* + ½ H₂", "note": "A carboxylate has bent over, and binds through its carbon too, with two single C–O bonds. Its dipole is unlike the upright form's.", "rev-vdW-DF2": -2.83, "r²SCAN+rVV10": -3.09, "optB88-vdW": -3.29}, {"member": "R–C≡CH → RCC* + ½ H₂", "rev-vdW-DF2": -4.39, "r²SCAN+rVV10": -4.89, "optB88-vdW": -4.67, "BEEF-vdW": -4.18}, {"member": "R–NH₂ → RNH₂*", "rev-vdW-DF2": -1.99, "r²SCAN+rVV10": -2.25, "BEEF-vdW": -1.82}, {"member": "R–OH → RO* + ½ H₂", "rev-vdW-DF2": -2.27, "r²SCAN+rVV10": -2.51, "optB88-vdW": -2.77, "BEEF-vdW": -2.16}, {"member": "R–PO(OH)₂ → RPO₃* + H₂", "rev-vdW-DF2": -3.9, "r²SCAN+rVV10": -4.22, "optB88-vdW": -4.5, "BEEF-vdW": -3.76}, {"member": "R–PO(OH)₂ → RPO₃H* + ½ H₂", "rev-vdW-DF2": -3.02, "r²SCAN+rVV10": -3.33, "optB88-vdW": -3.57, "BEEF-vdW": -2.8}, {"member": "R–SH → RS* + ½ H₂", "rev-vdW-DF2": -3.07, "r²SCAN+rVV10": -3.37, "optB88-vdW": -3.41, "BEEF-vdW": -2.99}, {"member": "R–SO₃H → RSO₃* + ½ H₂", "rev-vdW-DF2": -3.03, "r²SCAN+rVV10": -3.37, "optB88-vdW": -3.58, "BEEF-vdW": -2.85}]}, {"quantity": "the change of work function, in eV", "methods_and_checks": ["Plane-wave PAW DFT in VASP 6.6.1, at 0 K with no vibrations. rev-vdW-DF2 relaxed the structures, and r²SCAN+rVV10, optB88-vdW and BEEF-vdW are single points on those. These calculations missed our marks against measured monolayers, as their changes of work function are off by 69 to 87%, mostly too negative, and their energies are unchecked. A second, harder search of 55 random layers found a packing over 0.1 eV lower for 3 of them, by up to 0.3 eV (16%). It moved their changes of work function, which depend strongly on the packing, by about 0.14 eV (12%) on average, and by up to 1.6 eV."], "members": [{"member": "R–COOH → RCOO* + ½ H₂", "note": "A carboxylate has bent over, and binds through its carbon too, with two single C–O bonds. Its dipole is unlike the upright form's.", "rev-vdW-DF2": 0.53, "r²SCAN+rVV10": 0.44, "optB88-vdW": 0.59}, {"member": "R–C≡CH → RCC* + ½ H₂", "rev-vdW-DF2": 0.34, "r²SCAN+rVV10": 0.25, "optB88-vdW": 0.39, "BEEF-vdW": 0.43}, {"member": "R–NH₂ → RNH₂*", "rev-vdW-DF2": -1.38, "r²SCAN+rVV10": -1.48, "optB88-vdW": -1.37, "BEEF-vdW": -1.32}, {"member": "R–OH → RO* + ½ H₂", "rev-vdW-DF2": -0.77, "r²SCAN+rVV10": -0.85, "optB88-vdW": -0.74, "BEEF-vdW": -0.7}, {"member": "R–PO(OH)₂ → RPO₃* + H₂", "rev-vdW-DF2": -0.74, "r²SCAN+rVV10": -0.82, "optB88-vdW": -0.69, "BEEF-vdW": -0.62}, {"member": "R–PO(OH)₂ → RPO₃H* + ½ H₂", "rev-vdW-DF2": -1.79, "r²SCAN+rVV10": -1.96, "optB88-vdW": -1.77, "BEEF-vdW": -1.68}, {"member": "R–SH → RS* + ½ H₂", "rev-vdW-DF2": -0.12, "r²SCAN+rVV10": -0.23, "optB88-vdW": -0.07, "BEEF-vdW": -0.02}, {"member": "R–SO₃H → RSO₃* + ½ H₂", "rev-vdW-DF2": -1.98, "r²SCAN+rVV10": -2.14, "optB88-vdW": -1.95, "BEEF-vdW": -1.87}]}]}